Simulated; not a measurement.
{"property": "binding of a point defect to a dislocation", "host": "Pt", "host_structure": "fcc", "dislocation": "1/2⟨110⟩ 60° dislocation", "burgers_vector": "1/2⟨110⟩, 2.77 Å long", "line": "⟨110⟩", "glide_plane": "{111}", "defect": "interstitial He", "series": ["Interstitials at the 1/2⟨110⟩ 60° dislocation in Pt, by defect", "Interstitial He at the dislocations of Pt, by dislocation", "Interstitial He at the 1/2⟨110⟩ 60° dislocation in fcc elements, by host"], "definition": "The defect's energy in the perfect crystal less that at its best place found at the core, each over the same cell without it, so that a positive value means attraction. The defect is defined by the atoms added and removed, and may take any shape.", "cell": "A periodic cell of 630 atoms, 8.3 Å long along the line, has two straight dislocations of opposite sign. Each lies 22 Å from the nearest other, and the cell was strained to cancel its mean normal stresses across the line, which leaves shear stresses of up to 0.9 GPa. Like dislocations repeat every 42 Å on a glide plane, which makes a split or spread core narrower than a lone one. One dislocation takes the defect.", "method": "Plane-wave PAW DFT in our DFT code, at 0 K, with no vibrations or spin–orbit coupling. Every run has a cutoff of 330 eV (the middle of its fade, and below the program's default for many elements), with our DFT code's larger frozen core for Pt, and Gaussian smearing of 0.25 eV. PBEsol relaxed the structures, at its own lattice. The values in r²SCAN and RPBE are single points on those, scaled to each one's own volume. Each supercell's energy follows our DFT code's search for lower electronic states, magnetic ones included. The reference is a perfect supercell of 243 atoms with the same length along the line. Forces are under 0.02 eV/Å, with the atoms over 11 Å across the line from the defect held, on a 1×1×2 k-mesh that is shifted by a quarter step. Half-shifted meshes of 2×2×8 and 3×3×8 in the two cells, run from the same moments with no new search, change PBEsol's binding by -0.01 eV, which is added to each method's value. They also decide between places within 0.08 eV.", "search": "At the core the learned potential PET-MAD made 72 relaxations, from unlike hollows and other places and from random leaps. DFT relaxed 4 structures: the lowest of those. The perfect crystal was searched likewise, with 1 in DFT.", "known_errors": "This kind of calculation narrowly missed its check against measurements. r²SCAN gave 9 of 13 bindings within a factor of 1.5 (median error 18%), while H in Al, N in Fe, O in Ta and Ag in Al were 36 to 70% too weak. Differences between like cases had 13 of 16 signs right, but a median error of 53%, where 50% was allowed. That covers only the hosts Al, Fe, Ni, Cu, Ag, Ta and W. In a test with embedded-atom potentials, this cell bound a vacancy 15% more strongly in Al and 26% more strongly in Cu than a cell over twice as wide. In 5 DFT repeats, a line at least half as long again changed the binding by 0.015 eV (3%) on average. In 11 random cases, a search twice as wide and from another seed changed none by over 0.03 eV (3%). On nine bindings in Al, Cu, Mo and W, eight of them in smaller cells, r²SCAN in VASP differed by 0.012 eV (2%) on average, and by at most 0.035 eV (9%). On 27 in Al, Nb and Ta it differed by 0.029 eV (4%) on average, and most for Fe, whose moments differed too: by 0.12 eV (14%) in Ta, and by 0.23 eV in Nb, where our DFT code found no binding. In 58 tests of r²SCAN, PBEsol and RPBE on small cells, these settings gave forces within 0.5% of those at 600 eV with the default cores.", "binding_energy_eV": {"PBEsol": 2.25, "r²SCAN": 2.48, "RPBE": 2.33}, "agreement": "All find attraction. They span 0.23 eV, or 10% of their mean size.", "by_place": {"about": "PBEsol's binding at each unlike place that it relaxed, on the relaxations' mesh, plus the finer meshes' change of the best place's binding. So the other rows can be 0.1 eV off.", "columns": ["x from the core's middle (Å)", "y", "the clean site's volume (% over the crystal's)", "nearest atoms", "binding (eV)"], "rows": [[1.7, 1.8, 4.7, "4 Pt at 2.05–2.56 Å", 2.25], [-0.7, 1.9, 5.4, "2 Pt at 1.95–2.11 Å", 2.26], [-0.6, 1.8, 3.8, "4 Pt at 2.05–2.52 Å", 2.15]]}, "structures_in_PBEsol": {"about": "Of the main states. Atoms are given in Å from the guest, with z along the line, and at the core y normal to {111}. The crystal's nearest neighbours are 2.77 Å apart. An interstitial's clean site is the six nearest atoms of the clean cell. A Löwdin charge depends on its basis, and suits only a comparison of the two places.", "clean_core": {"atoms_unlike_the_crystal's_by_common_neighbour_analysis_in_2.77_ang_of_line": {"hcp": 4, "other": 3}}, "at_the_core": {"ang_from_the_core's_middle": 2.5, "side": "away from the extra half-plane (stretched)", "clean_site's_Voronoi_volume_percent_over_the_crystal's": 4.7, "nearest_atoms": "4 Pt at 2.05–2.56 Å", "host_atoms_that_moved_over_0.3_bonds": 1, "Lowdin_charge_e": 0.05, "moment_added_to_the_cell_muB": 0.0, "atoms": ["He 0.00 0.00 0.00", "Pt -1.83 -0.09 -0.91", "Pt 2.08 0.18 1.27", "Pt 0.96 2.31 -0.28", "Pt -0.47 0.14 2.51", "Pt 2.08 0.16 -1.52", "Pt 0.90 -2.22 -1.15", "Pt -1.36 -2.33 0.38", "Pt -1.70 2.07 0.87", "Pt 0.88 -2.15 1.63", "Pt -0.29 0.10 -3.03", "Pt -1.54 2.28 -1.89", "Pt 0.98 2.34 2.47", "Pt -1.37 -2.27 -2.44", "Pt 3.19 -2.07 0.14", "Pt -3.90 0.06 0.66", "Pt 1.04 2.36 -3.05", "Pt -1.40 -2.22 3.13"]}, "in_the_perfect_crystal": {"nearest_atoms": "6 Pt at 1.98–2.34 Å", "host_atoms_that_moved_over_0.3_bonds": 0, "Lowdin_charge_e": 0.09, "moment_added_to_the_cell_muB": 0.0, "atoms": ["He 0.00 0.00 0.00", "Pt -1.18 -1.16 1.09", "Pt 0.70 1.51 1.09", "Pt 1.61 -1.13 -0.52", "Pt -1.86 1.32 -0.44", "Pt -1.01 -1.02 -1.84", "Pt 0.63 1.30 -1.84", "Pt 1.37 -0.96 2.26", "Pt -1.77 1.26 2.32", "Pt -0.19 -3.23 -0.41", "Pt 2.99 1.26 -0.41", "Pt -3.41 -1.00 -0.42", "Pt -0.19 3.55 -0.42", "Pt 1.42 -1.00 -3.23", "Pt -1.79 1.27 -3.19", "Pt -1.00 -0.99 3.75", "Pt 0.61 1.28 3.75", "Pt -0.18 -3.30 2.37", "Pt 3.05 1.28 2.37", "Pt 2.22 -3.29 0.97", "Pt 3.84 -0.99 0.97"]}}, "run_times": ["PBEsol relaxation of the host alone in the dipole's cell, with a search for lower electronic states, in our DFT code (630 atoms): 167 s on one H200.", "a search of a defect's sites and shapes, with the learned potential PET-MAD, 2 runs (243 to 630 atoms): 378 to 615 s each on 16 vCPUs (AMD EPYC, Intel Xeon).", "PBEsol relaxation of the defect in the dipole's cell, with a search for lower electronic states, in our DFT code, 4 runs (631 atoms): 159 to 176 s each on one H100.", "PBEsol relaxation of the host after the guest has left, in the dipole's cell, with a search for lower electronic states, in our DFT code (630 atoms): 181 s on one H100.", "PBEsol single point of the host alone in the dipole's cell, on a finer mesh, in our DFT code (630 atoms): 90 s on one H200.", "PBEsol single point of the defect in the dipole's cell, on a finer mesh, in our DFT code, 2 runs (631 atoms): 162 to 164 s each on one H100.", "r²SCAN single point of the defect in the dipole's cell, with a search for lower electronic states, in our DFT code (631 atoms): 269 s on one H100.", "r²SCAN single point of the host alone in the dipole's cell, with a search for lower electronic states, in our DFT code (630 atoms): 267 s on one H100.", "RPBE single point of the defect in the dipole's cell, with a search for lower electronic states, in our DFT code (631 atoms): 139 s on one H100.", "RPBE single point of the host alone in the dipole's cell, with a search for lower electronic states, in our DFT code (630 atoms): 136 s on one H100.", "PBEsol relaxation of the host alone in the perfect supercell, with a search for lower electronic states, in our DFT code (243 atoms): 576 s on 16 vCPUs (AMD EPYC).", "PBEsol relaxation of the defect in the perfect supercell, with a search for lower electronic states, in our DFT code (244 atoms): 31 s on one H100.", "PBEsol single point of the host alone in the perfect supercell, on a finer mesh, in our DFT code (243 atoms): 25 s on one H200.", "PBEsol single point of the defect in the perfect supercell, on a finer mesh, in our DFT code (244 atoms): 27 s on one H100.", "r²SCAN single point of the defect in the perfect supercell, with a search for lower electronic states, in our DFT code (244 atoms): 39 s on one H100.", "r²SCAN single point of the host alone in the perfect supercell, with a search for lower electronic states, in our DFT code (243 atoms): 1,167 s on 16 vCPUs (AMD EPYC).", "RPBE single point of the defect in the perfect supercell, with a search for lower electronic states, in our DFT code (244 atoms): 23 s on one H100.", "RPBE single point of the host alone in the perfect supercell, with a search for lower electronic states, in our DFT code (243 atoms): 668 s on 16 vCPUs (AMD EPYC)."]}